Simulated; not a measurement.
{"property": "segregation of a dopant, solute or vacancy to a planar fault", "host": "Ta", "host_structure": "bcc", "fault": "coherent twin boundary on (1 1 2)", "guest": "Se on a site of Ta", "series": ["Guests on sites of Ta at the coherent twin boundary on (1 1 2) in bcc Ta"], "definition": "A segregation energy is that of the cell with the guest at a site, less that with it at the reference, 8.8 Å from the fault's middle. A negative one means that the fault binds the guest. The crystal is mirrored across the boundary. As the clean fault relaxed, its two sides moved 0.5 Å sideways from the ideal structure's.", "method": "r²SCAN, with plane waves and PAW, in a fixed periodic cell of 156 sites, in which the faults lie 18 Å apart and the guest 9.3 Å from its images. The learned potential PET-MAD, which knows no charge, relaxed 15 starts, with the guest or its neighbours pushed off each site. r²SCAN relaxed every atom, from each ideal site and from a form off it, keeping each start's symmetry, with each grain's centre held sideways. The plane waves faded out smoothly about a cutoff of 450 eV, with Gaussian smearing of 0.2 eV, and energies are taken to zero width. It was relaxed on 4×4×1 k-points, and its energy is on 7×6×2 (generalised). The DFT code's search for lower electronic states ran on each final structure, on the coarser mesh, and included magnetic ones. PBEsol and RPBE repeated the main sites as single points on r²SCAN's structures, at 300 and 300 eV. The structures were scaled by 0.993 for PBEsol and 1.010 for RPBE, which brings the pure host to that functional's own volume. There is no spin–orbit coupling, and no vibration or temperature. Neighbours are listed out to 3.49 Å, or to 1.22 times the nearest one's distance if that is more.", "known_errors": "These segregation energies haven't been checked against measurements. Wider or longer cells, or denser k-meshes, moved the energies of ten substitutional solutes in nonmagnetic elemental metals by 0.005 eV (5%) on average, and at most by 0.02. Larger cells weren't tried in compounds. A search with three times the starts and no symmetry changed one of 13 cases drawn at random, none of them an interstitial, by over 0.01 eV. That was Ni in TiN, by 0.06, which can leave its site in several directions. A metal's expansion is an estimate, corrected by the finer mesh's stress and a guessed stiffness, and can differ by 0.05 Å from its relaxed structure's.", "doubts": ["Some of these results are doubtful; see the notes after them."], "segregation_energy_on_the_site_nearest_the_fault's_middle_eV": {"r2SCAN": -0.224, "PBEsol": -0.231, "RPBE": -0.198}, "agreement": "The methods agree on the sign. They span 0.033, or 15% of their mean size.", "lowest_site_near_the_fault": {"height_ang": -2.08, "segregation_energy_eV": {"r2SCAN": -0.358, "PBEsol": -0.338, "RPBE": -0.334}}, "sites": [{"height_ang": -0.67, "segregation_energy_eV": {"r2SCAN": -0.224, "PBEsol": -0.231, "RPBE": -0.198}, "r2SCAN": {"without_the_guest": {"neighbours_ang": "1 Ta at 2.810, 2 Ta at 2.856, 2 Ta at 2.862, 1 Ta at 2.909, 4 Ta at 3.054, 1 Ta at 3.258, 2 Ta at 3.385", "bader_charge_e": 0.02}, "neighbours_ang": "1 Ta at 2.786, 1 Ta at 2.797, 2 Ta at 2.818, 2 Ta at 2.837, 2 Ta at 3.109, 2 Ta at 3.155, 1 Ta at 3.184, 2 Ta at 3.371", "move_off_the_site_ang": 0.15, "bader_charge_e": -1.14, "segregation_on_the_coarser_mesh_eV": -0.213}}, {"height_ang": -2.08, "segregation_energy_eV": {"r2SCAN": -0.358, "PBEsol": -0.338, "RPBE": -0.334}, "r2SCAN": {"without_the_guest": {"neighbours_ang": "1 Ta at 2.810, 1 Ta at 2.824, 2 Ta at 2.843, 2 Ta at 2.856, 2 Ta at 2.862, 1 Ta at 3.281, 2 Ta at 3.289, 2 Ta at 3.385", "bader_charge_e": -0.04}, "neighbours_ang": "1 Ta at 2.692, 2 Ta at 2.782, 1 Ta at 2.790, 1 Ta at 2.863, 2 Ta at 2.968, 1 Ta at 3.017, 1 Ta at 3.047, 2 Ta at 3.208", "move_off_the_site_ang": 0.28, "bader_charge_e": -1.17, "segregation_on_the_coarser_mesh_eV": -0.338}}, {"height_ang": -3.38, "segregation_energy_eV": {"r2SCAN": 0.117}, "r2SCAN": {"without_the_guest": {"neighbours_ang": "2 Ta at 2.843, 3 Ta at 2.862, 2 Ta at 2.868, 1 Ta at 2.909, 1 Ta at 3.258, 2 Ta at 3.289, 2 Ta at 3.301, 1 Ta at 3.318", "bader_charge_e": 0.02}, "neighbours_ang": "1 Ta at 2.775, 1 Ta at 2.783, 2 Ta at 2.822, 2 Ta at 2.905, 1 Ta at 2.977, 1 Ta at 3.044, 2 Ta at 3.147, 1 Ta at 3.221, 1 Ta at 3.442", "move_off_the_site_ang": 0.23, "bader_charge_e": -1.14, "segregation_on_the_coarser_mesh_eV": 0.134}}, {"height_ang": -7.44, "segregation_energy_eV": {"r2SCAN": -0.032}, "r2SCAN": {"without_the_guest": {"neighbours_ang": "7 Ta at 2.862, 1 Ta at 2.866, 3 Ta at 3.302, 3 Ta at 3.309", "bader_charge_e": 0.0}, "neighbours_ang": "1 Ta at 2.816, 1 Ta at 2.836, 1 Ta at 2.846, 1 Ta at 2.871, 1 Ta at 2.890, 1 Ta at 2.904, 1 Ta at 2.916, 1 Ta at 2.932, 1 Ta at 3.238, 1 Ta at 3.305, 1 Ta at 3.322, 1 Ta at 3.385, 1 Ta at 3.401, 1 Ta at 3.429", "move_off_the_site_ang": 0.09, "bader_charge_e": -1.12, "segregation_on_the_coarser_mesh_eV": -0.022}}, {"height_ang": -8.79, "role": "the reference", "stands_at_eV": 0.0, "r2SCAN": {"without_the_guest": {"neighbours_ang": "8 Ta at 2.862, 6 Ta at 3.307", "bader_charge_e": 0.0}, "neighbours_ang": "4 Ta at 2.871, 4 Ta at 2.877, 2 Ta at 3.327, 4 Ta at 3.355", "move_off_the_site_ang": 0.0, "bader_charge_e": -1.12}}], "relaxation_volume_at_the_reference_from_the_cell's_pressure_r2SCAN_ang3": -1.5, "clean_fault_r2SCAN": {"energy_mJ_per_m2": 255, "expansion_along_the_normal_ang": 0.04, "volume_for_each_site_ang3": 18.09}, "perfect_crystal_r2SCAN": {"space_group": "Im-3m (229)", "unstrained_cell_to_which_the_indices_refer": {"a_ang": 3.305, "b_ang": 3.305, "c_ang": 3.305, "alpha": 90.0, "beta": 90.0, "gamma": 90.0}, "bulk_modulus_at_fixed_shape_and_sites_GPa": 200}, "structures_r2SCAN": {"about": "The atoms are those nearest the guest, in Å from it, with z along the fault's normal.", "cell_ang": [[0.0, -9.348, 0.0], [8.587, 4.674, 0.0], [0.0, 0.0, 35.15]], "at_a_height_of_-0.67_ang": ["Se 0.000 0.000 0.000", "Ta -1.037 0.000 -2.586", "Ta -2.793 0.000 0.150", "Ta 0.878 -2.356 -1.271", "Ta 0.878 2.356 -1.271", "Ta 2.828 0.000 0.200", "Ta -0.431 0.000 2.806", "Ta -1.395 2.347 1.488", "Ta -1.395 -2.347 1.488", "Ta 1.521 -2.327 1.492", "Ta 1.521 2.327 1.492", "Ta 1.853 0.000 -2.589", "Ta -2.017 2.387 -1.264", "Ta -2.017 -2.387 -1.264", "Ta 2.439 0.000 2.978", "Ta -3.330 0.000 2.873", "Ta 3.715 -2.324 -1.223", "Ta 3.715 2.324 -1.223", "Ta -0.051 -2.343 -3.916", "Ta -0.051 2.343 -3.916", "Ta -3.869 0.000 -2.546", "Ta 0.027 4.674 0.131", "Ta 0.457 -2.310 4.186", "Ta 0.457 2.310 4.186", "Ta -4.230 2.336 1.502", "Ta -4.230 -2.336 1.502"], "at_the_reference": ["Se 0.000 0.000 0.000", "Ta 0.966 0.000 2.703", "Ta -0.966 0.000 -2.703", "Ta 2.871 0.000 -0.004", "Ta -2.871 0.000 0.004", "Ta 0.954 -2.354 -1.352", "Ta -0.954 2.354 1.352", "Ta 0.954 2.354 -1.352", "Ta -0.954 -2.354 1.352", "Ta 1.911 0.000 -2.723", "Ta -1.911 0.000 2.723", "Ta 1.946 -2.368 1.366", "Ta -1.946 2.368 -1.366", "Ta 1.946 2.368 1.366", "Ta -1.946 -2.368 -1.366", "Ta -3.794 2.337 1.339", "Ta 3.794 -2.337 -1.339", "Ta -3.794 -2.337 1.339", "Ta 3.794 2.337 -1.339", "Ta 0.013 -2.336 4.031", "Ta -0.013 -2.336 -4.031", "Ta 0.013 2.336 4.031", "Ta -0.013 2.336 -4.031", "Ta 3.816 0.000 2.687", "Ta -3.816 0.000 -2.687", "Ta 0.000 -4.674 0.000"]}, "notes_on_the_results": {"doubts": ["The two farthest sites differ by 0.032 eV, or 9% of the largest energy near the fault, so the reference is that uncertain."]}, "run_times": ["r²SCAN relaxation of the perfect crystal, in the DFT code (1 atoms): 18 s on 8 vCPUs (AMD EPYC).", "a search of a boundary's structures on the learned potential PET-MAD (26 atoms): 58 s on 16 vCPUs (AMD EPYC).", "r²SCAN relaxation of a fault, with single points of it and of the perfect crystal, in the DFT code, in which at least one calculation stopped for want of memory (26 atoms): 2,275 s on 16 vCPUs (AMD EPYC).", "a search of a guest's sites and forms on the learned potential PET-MAD (156 atoms): 37 s on 16 vCPUs (Intel Xeon).", "r²SCAN runs of the wide cell without a guest, in the DFT code, 2 runs (156 atoms): 666 to 1,662 s each on 16 vCPUs (AMD EPYC, Intel Xeon).", "r²SCAN relaxation and single point of a guest at one site, in the DFT code, 9 runs (156 atoms): 4,014 to 20,732 s each on 32 vCPUs (AMD EPYC, AMD EPYC 9755, Intel Xeon).", "r²SCAN relaxation and single point of a guest at one site, in the DFT code (156 atoms): 279 s on one H100.", "PBEsol search for the perfect crystal's volume, in the DFT code (1 atoms): 7 s on 8 vCPUs (AMD EPYC).", "PBEsol single points on r²SCAN's structures, in the DFT code, 3 runs (156 atoms): 48 to 59 s each on one H100.", "RPBE search for the perfect crystal's volume, in the DFT code (1 atoms): 6 s on 8 vCPUs (AMD EPYC).", "RPBE single points on r²SCAN's structures, in the DFT code, 3 runs (156 atoms): 51 to 61 s each on one H100."]}